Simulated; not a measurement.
{"formula": "LaAs3O9", "space_group": "Cmcm", "property": "effective masses", "method": {"name": "r²SCAN without spin–orbit coupling or phonons, as the bare bands' conductivity masses, averaged over each edge's carriers at 300 K", "program": "The DFT code and BoltzTraP2 26.3.1", "known_error": "In our tests against HSE06 with spin–orbit coupling, r²SCAN's mean masses were 8% off for the electrons of 12 semiconductors and 13% off for the holes of nine, which were mostly too light."}, "notes": ["A carrier's mass is the harmonic mean over directions.", "The distance to the next band is the least at one k-point, among the states within 0.1 eV of the edge.", "The remaining notes are on the crystal's structure and ground state.", "The gap in r²SCAN is typically 20 to 30% too narrow, by our tests."], "structure": {"cell": {"a": 6.098, "b": 8.327, "c": 11.344}, "sites": [["La", "4c", 0, 0.2527, 0.25], ["As", "4a", 0, 0, 0], ["As", "8f", 0, 0.3845, 0.59], ["O", "4c", 0, 0.566, 0.25], ["O", "8f", 0, 0.1744, 0.6108], ["O", "8f", 0, 0.3956, 0.0694], ["O", "16h", 0.1968, 0.1021, 0.0953]], "relaxed_in": "r²SCAN", "starting_structure": "a guess, made by putting other elements into another crystal's structure, and relaxing or resizing it with learned potentials"}, "values": {"electron_mass_mₑ": 0.42, "electron_masses_by_direction_mₑ": {"along a": 0.36, "along c": 0.44, "along b": 0.48}, "electron_density_of_states_mass_mₑ": 0.41, "effective_density_of_conduction_states_at_300_K_per_cm3": 6.6e+18, "conduction_bottom_at": "Γ", "distance_to_the_next_conduction_band_eV": 1.09, "hole_mass_mₑ": 1.9, "hole_masses_by_direction_mₑ": {"along a": 1.3, "along b": 1.4, "along c": 13}, "hole_density_of_states_mass_mₑ": 2.6, "effective_density_of_valence_states_at_300_K_per_cm3": 1e+20, "valence_top_at": "Γ", "distance_to_the_next_valence_band_eV": 0.0}, "ground_state": {"method": "r²SCAN", "program": "dft", "energy_above_hull_meV_per_atom": 89, "magnetic_order": "none"}, "notes_on_the_results": {"notes": ["The remaining notes are on the crystal's structure and ground state.", "Another structure of this formula, one built by analogy with a form of LaP₃O₉, in space group C222_1, lies 58 meV per atom below the crystal."]}, "run_times": {"this_property": ["r²SCAN single point with band energies, 6 runs (26 atoms, 30 k-points): from 6 s (bands at 57 k-points) to 61 s (bands at 320 k-points) on 16 vCPUs, summing to 2.3 min.", "BoltzTraP2, band interpolation and Boltzmann transport (26 atoms, 3 bands, 299 irreducible k-points): 7 s on 4 vCPUs (AMD EPYC).", "Together these used 37 vCPU-minutes."]}}